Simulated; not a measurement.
{"material": "amorphous Si₉₂Al₈ oxide", "family": "silicate, aluminate and oxynitride glasses", "design": {"Al": 8, "Mg": 0, "Sr": 0, "La": 0, "Y": 0, "Sc": 0, "Ta": 0, "Ti": 0, "nitrogen": 0}, "nominal_atomic_percent": {"Si": 31.08, "Al": 2.7, "O": 66.22}, "method": "One small cell of this glass, which a learned potential quenched from the melt. r²SCAN in the DFT code relaxed the atoms without spin, in a cell whose volume the potential had set, and HSE06 was run on the result. A gap lies between a cell's highest filled and lowest empty levels at Γ, so tail and defect states count. The formation energy is from the elements' crystals and O₂ and N₂ molecules, with no correction. The quench is many orders of magnitude faster than any real melt's, and the glass has no hydrogen or pores, so a deposited film may be denser or lighter. This composition may crystallise or unmix when it is really melted.", "check_against_measurements": "None of these values has been checked against measurements.", "atoms_in_the_cell": {"Al": 2, "O": 53, "Si": 25}, "shows_crystalline_order": false, "formation_energy_ev_per_atom": -2.927, "r2scan_gap_ev": 5.36, "hse06_gap_ev": 6.48, "relaxation": {"converged": true, "steps": 4, "energy_change_ev": -0.049, "largest_force_left_ev_per_angstrom": 0.057}, "structure_from_the_learned_potential": {"cubic_cell_side_angstrom": 10.676, "positions_angstrom": {"Al": [[4.814, 0.135, 9.499], [2.152, 6.505, 5.163]], "O": [[6.221, 5.548, 10.154], [2.239, 2.347, 4.573], [8.929, 4.963, 6.966], [8.75, 9.859, 0.432], [7.558, 7.663, 10.653], [4.371, 8.669, 6.155], [3.463, 6.266, 6.239], [4.174, 9.915, 0.378], [5.86, 0.128, 6.463], [7.194, 3.432, 5.445], [7.243, 9.117, 4.955], [2.336, 7.781, 10.093], [10.224, 3.152, 9.429], [1.836, 5.028, 4.404], [10.572, 9.302, 6.519], [8.593, 0.344, 6.057], [5.057, 6.851, 8.198], [4.457, 9.632, 3.028], [2.148, 3.282, 9.673], [8.596, 2.82, 3.311], [6.477, 4.646, 7.665], [0.295, 6.527, 6.014], [4.825, 7.443, 0.644], [4.505, 3.55, 0.609], [0.788, 4.319, 7.441], [2.542, 8.564, 1.799], [8.937, 7.826, 2.192], [2.016, 10.461, 3.749], [4.261, 1.363, 2.032], [9.987, 0.786, 8.174], [3.238, 0.392, 5.959], [0.579, 3.396, 2.796], [6.506, 10.469, 9.563], [4.31, 1.758, 9.498], [4.238, 4.413, 8.874], [8.143, 6.686, 4.362], [0.27, 7.56, 8.321], [8.16, 2.628, 7.823], [8.326, 1.522, 10.252], [3.324, 3.733, 2.766], [2.455, 7.931, 4.268], [6.868, 1.051, 4.254], [6.498, 0.145, 1.408], [0.564, 0.907, 5.785], [3.996, 10.022, 8.252], [10.368, 7.764, 0.082], [5.941, 3.162, 2.994], [8.632, 7.646, 6.723], [6.151, 6.883, 5.889], [0.835, 5.531, 9.816], [6.848, 6.246, 2.015], [10.157, 4.106, 4.986], [9.307, 5.216, 2.626]], "Si": [[10.085, 0.183, 6.651], [2.861, 9.127, 3.303], [10.422, 4.916, 6.337], [4.922, 10.603, 1.795], [5.51, 5.369, 8.713], [7.678, 3.893, 6.94], [10.232, 7.794, 6.918], [6.325, 6.742, 0.541], [4.722, 7.163, 6.621], [9.825, 3.881, 3.4], [4.567, 2.97, 2.117], [7.517, 7.616, 5.506], [1.989, 3.642, 3.642], [9.173, 2.006, 8.939], [4.355, 10.169, 6.711], [7.13, 10.66, 5.451], [8.935, 8.276, 0.634], [0.853, 4.067, 9.088], [0.827, 7.155, 9.779], [8.285, 6.467, 2.786], [7.515, 0.176, 0.062], [3.451, 8.323, 0.493], [3.782, 3.214, 9.847], [2.003, 0.83, 5.016], [7.129, 2.639, 4.007]]}}, "structure_relaxed_by_dft": {"cubic_cell_side_angstrom": 10.676, "positions_angstrom": {"Al": [[4.815, 0.135, 9.484], [2.192, 6.501, 5.146]], "O": [[6.215, 5.539, 10.167], [2.227, 2.336, 4.576], [8.944, 4.965, 6.978], [8.753, 9.86, 0.408], [7.535, 7.671, 10.656], [4.396, 8.663, 6.156], [3.484, 6.252, 6.238], [4.174, 9.919, 0.364], [5.863, 0.132, 6.476], [7.206, 3.437, 5.452], [7.237, 9.122, 4.975], [2.333, 7.777, 10.091], [10.235, 3.152, 9.425], [1.833, 5.024, 4.408], [10.589, 9.298, 6.529], [8.596, 0.343, 6.071], [5.067, 6.842, 8.198], [4.449, 9.638, 3.002], [2.155, 3.283, 9.679], [8.588, 2.827, 3.315], [6.491, 4.65, 7.673], [0.3, 6.535, 6.003], [4.806, 7.446, 0.634], [4.501, 3.566, 0.621], [0.792, 4.337, 7.448], [2.522, 8.551, 1.798], [8.919, 7.825, 2.177], [2.008, 10.454, 3.741], [4.263, 1.375, 2.034], [9.996, 0.787, 8.173], [3.237, 0.369, 5.949], [0.567, 3.402, 2.799], [6.509, 10.453, 9.531], [4.325, 1.762, 9.509], [4.24, 4.407, 8.867], [8.14, 6.693, 4.356], [0.267, 7.548, 8.325], [8.171, 2.628, 7.823], [8.326, 1.514, 10.234], [3.309, 3.736, 2.774], [2.484, 7.945, 4.274], [6.869, 1.057, 4.269], [6.488, 0.155, 1.376], [0.564, 0.895, 5.784], [3.99, 10.02, 8.244], [10.347, 7.755, 0.078], [5.937, 3.171, 3.008], [8.631, 7.654, 6.727], [6.161, 6.865, 5.902], [0.84, 5.529, 9.835], [6.833, 6.244, 2.012], [10.15, 4.107, 4.988], [9.292, 5.22, 2.63]], "Si": [[10.092, 0.176, 6.658], [2.858, 9.134, 3.291], [10.428, 4.918, 6.339], [4.925, 10.614, 1.785], [5.512, 5.367, 8.721], [7.693, 3.899, 6.944], [10.232, 7.788, 6.918], [6.311, 6.747, 0.542], [4.732, 7.158, 6.627], [9.815, 3.888, 3.402], [4.561, 2.978, 2.126], [7.517, 7.618, 5.514], [1.969, 3.631, 3.652], [9.183, 2.008, 8.935], [4.364, 10.169, 6.71], [7.132, 10.668, 5.471], [8.914, 8.276, 0.624], [0.865, 4.068, 9.096], [0.819, 7.15, 9.792], [8.272, 6.471, 2.778], [7.512, 0.167, 0.03], [3.44, 8.337, 0.492], [3.791, 3.214, 9.856], [1.999, 0.813, 5.013], [7.126, 2.643, 4.015]]}}, "run_times": ["a learned potential's quench at 7 K/ps in LAMMPS, 4 melts to a run, 4 runs (400 to 402 atoms): 4,556 to 4,609 s each on 4 vCPUs (AMD EPYC).", "a learned potential's quench of 6 small cells in LAMMPS (80 atoms): 257 s on 4 vCPUs (AMD EPYC).", "r²SCAN relaxation, 6 runs (80 atoms): 20 to 43 s each on 16 vCPUs (AMD EPYC, Intel Xeon).", "r²SCAN single point, 6 runs (80 atoms): 8 to 25 s each on 16 vCPUs (AMD EPYC, Intel Xeon).", "HSE06 single point, 6 runs (80 atoms): 15 to 28 s each on 16 vCPUs (AMD EPYC)."]}